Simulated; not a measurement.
{"formula": "BaSn4(PO4)6", "space_group": "R-3", "property": "lattice thermal conductivity", "of": {"temperature_K": 600}, "method": {"name": "the phonons' Boltzmann equation with three-phonon, four-phonon and isotope scattering, and wave-like tunnelling between branches, on forces from r²SCAN", "program": "The DFT code, phono3py 4.13 and FourPhonon 1.3, with our own scripts for the force constants", "known_error": "Our test against measurement left out runs that failed such a check."}, "notes": ["The crystal is taken as perfectly ordered, and any mixing of its elements on one kind of site, as in a solid solution, would usually lower the conductivity, and greatly if their masses differ widely.", "An element's sites are numbered in the order in which the structure lists them.", "Wavevectors q are in the reciprocal axes of the conventional cell.", "The values leave out spin–orbit coupling.", "The remaining notes are on the crystal's structure and ground state.", "The gap in r²SCAN is typically 20 to 30% too narrow, by our tests."], "caution": "Some of these results are doubtful; see the notes after them.", "structure": {"cell": {"a": 8.311, "c": 23.826}, "sites": [["Ba", "3a", 0, 0, 0], ["Sn", "6c", 0, 0, 0.1493], ["Sn", "6c", 0, 0, 0.3469], ["P", "18f", 0.002, 0.2904, 0.2506], ["O", "18f", 0.0224, 0.2112, 0.1953], ["O", "18f", 0.035, 0.8319, 0.0925], ["O", "18f", 0.0827, 0.859, 0.397], ["O", "18f", 0.0913, 0.8575, 0.7026]], "relaxed_in": "r²SCAN", "starting_structure": "a guess, made by putting other elements into another crystal's structure, and relaxing or resizing it with learned potentials"}, "values": {"conductivity_W_per_m_K": null}, "ground_state": {"method": "r²SCAN", "program": "dft", "energy_above_hull_meV_per_atom": 0, "magnetic_order": "none"}, "notes_on_the_results": {"notes": ["The conductivity isn't settled, since the mesh of phonons is too coarse for it.", "The solution itself came to 1.18 W/(m K), as a mean over directions. That and the figures below may be far off, and count as no values. The force constants were fitted to the forces in 48 randomly displaced supercells, with Born charges found by perturbation theory with r²SCAN.", "By direction, the solution came to 1.20 W/(m K) in the plane of a and b, and 1.14 along c. These values by direction aren't settled, since the mesh of phonons is too coarse for them.", "The heat capacity is 2.63 MJ/(m³ K). In displacements as large as classical thermal motion's, the cubic forces are 18% of the harmonic ones. The strongest bonds set that figure, which says little of a loosely held atom. Over all the modes, most of which carry little heat, the phonons' widths are on average 5.6% of their frequencies, and would be 3.5% without four-phonon scattering. Four-phonon collisions make 35% of the scattering of those that carry the heat.", "Half of the heat is carried by phonons below 45 cm⁻¹, and nine tenths below 231, in a spectrum that reaches 1263 and whose widest gap runs from 655 to 971. Half is carried by free paths of over 8.7 nm, in modes that hold 0.28% of the heat capacity. Half is carried by phonons that are faster than 2.8 km/s, and half by those that live longer than 2.4 ps. These medians follow whichever modes still carry the heat, so more scattering can raise them.", "By frequency, in steps of 50 cm⁻¹ from zero, the shares of the heat are 53, 22, 9, 5, 3, 2, 1 and 2%, with 4% above 400. By branch, counted from the lowest at each wavevector, the first 6 carry 24, 24, 13, 7, 4 and 0%, and the other 99 together 27%.", "These are the 8 modes with the largest shares of the heat on this mesh of 225 wavevectors, each with its number of equivalent wavevectors, its frequency, speed and lifetime, and their joint share: branch 1 at q = (1/5, 0, 0), ×6, 30 cm⁻¹, 3.0 km/s, 15 ps, 11.4%; branch 2 at q = (0, 1/5, 1/3), ×6, 33 cm⁻¹, 3.1 km/s, 14 ps, 8.9%; branch 2 at q = (1/5, 0, 0), ×6, 35 cm⁻¹, 3.6 km/s, 6.7 ps, 7.0%; branch 1 at q = (0, 1/5, 1/3), ×6, 32 cm⁻¹, 2.9 km/s, 8.0 ps, 4.6%; branch 2 at q = (1/5, 0, 1/3), ×6, 35 cm⁻¹, 2.8 km/s, 6.7 ps, 3.5%; branch 1 at q = (1/5, 0, 1/3), ×6, 34 cm⁻¹, 2.8 km/s, 6.4 ps, 3.5%; branch 3 at q = (1/5, 0, 0), ×6, 45 cm⁻¹, 3.8 km/s, 2.4 ps, 2.9%; branch 3 at q = (1/5, 0, 1/3), ×6, 54 cm⁻¹, 4.2 km/s, 2.2 ps, 2.7%. The modes nearest Γ also stand for the longer waves that the mesh misses, so their shares, and those of the lowest frequencies, depend on the mesh. The four-phonon rates are sampled at random, so the lifetime and share of a mode that is scattered mostly that way can be far off.", "It would be 38% higher without four-phonon scattering, the same with one isotope of each element, and 1% higher by relaxation times. Tunnelling between modes gives 50% of it, or 0.59 W/(m K), which is left out of the shares of the heat above. Our own correction for the longest sound waves, which phono3py's mesh samples poorly, gives 9% of the conductivity. In grains of 100 nm, whose walls scatter every phonon, it is 1.10 W/(m K), or 93% as much. That includes 0.59 W/(m K) of tunnelling, which was calculated again with the walls' scattering added to the modes' widths. Of the heat in those grains, tunnelling aside, half is carried below 59 cm⁻¹ and nine tenths below 257, and the lowest three branches carry 54%. Tunnelling isn't calculated again for the mean values without four-phonon scattering and with one isotope of each element, but is held at 0.59 W/(m K).", "By the fitted force constants, the lowest optical mode at Γ is 59 cm⁻¹, moving the atoms mostly perpendicular to c, with 78% of its kinetic energy on Ba and 10% on O; and the lowest mode of the waves that double the cell, at q = (1/2, 0, 1/2), is 40 cm⁻¹, moving the atoms mostly perpendicular to c, with 60% of its kinetic energy on Ba, 23% on O (11% on O1) and 10% on Sn. A mode can be low because its atoms are heavy, so these shares needn't show which atom is held most loosely.", "At 600 K its phonons are strongly damped. Heat then also shifts their frequencies, which is left out, and can change the value by a third or more.", "A separate calculation of its harmonic spectrum, by frozen waves, found no imaginary mode at its own wavevectors."]}, "run_times": {"this_property": ["Drawing of randomly displaced supercells: 5 s on 4 vCPUs (AMD EPYC).", "r²SCAN single point, 52 runs: from 8 s (105 atoms, 2 k-points) to 33 s (175 atoms, 4 k-points) on 16 vCPUs, summing to 15 min.", "r²SCAN DFPT permittivity and Born charges with their ground state (35 atoms, 25 k-points, further k-points of its own for the field's response): 25 s on 16 vCPUs (AMD EPYC).", "phono3py and FourPhonon, phonon Boltzmann transport with three-phonon scattering and randomly sampled four-phonon processes, after a fit of force constants to given forces (35 atoms, 225 three-phonon q-points): 9.3 min on 16 vCPUs (AMD EPYC).", "Together these used 6.7 vCPU-hours."]}}